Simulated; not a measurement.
{"formula": "Ba2Al6O11", "space_group": "Pnnm", "property": "elastic stiffness", "method": {"name": "r²SCAN, from the stresses under strains of about 1% with the atoms relaxed, at 0 K", "program": "dft", "known_error": "In our tests of r²SCAN on semiconductors and insulators without moments, the bulk modulus was typically 6% from the measured one (167 crystals), and the shear modulus 4%, mostly too high (57)."}, "notes": ["The constants are the independent ones, in Voigt's notation, with x along a and y in the plane of a and b.", "The first three moduli are a polycrystal's, as Hill's means of Reuss's and Voigt's bounds, and they give the sound speeds and the Debye temperature. The hydrostatic bulk modulus is a single crystal's, in the limit of zero pressure. The minimum conductivity is Cahill's estimate of what vibrations alone would carry in the same solid fully disordered, at high temperature, and isn't the crystal's.", "An elastically stable crystal can still have unstable vibrations.", "The remaining notes are on the crystal's structure and ground state.", "The gap in r²SCAN is typically 20 to 30% too narrow, by our tests."], "values": {"bulk_modulus_GPa": 126, "shear_modulus_GPa": 72.8, "young_modulus_GPa": 183, "poisson_ratio": 0.26, "elastically_stable": true, "elastic_constants_GPa": {"C11": 225, "C12": 77.5, "C13": 79.9, "C22": 208, "C23": 66.8, "C33": 262, "C44": 56.3, "C55": 78.1, "C66": 77.5}, "density_g_per_cm3": 4.28, "hydrostatic_bulk_modulus_GPa": 126, "bulk_modulus_bounds_GPa": [126, 127], "shear_modulus_bounds_GPa": [72.0, 73.7], "universal_anisotropy_index": 0.13, "bulk_over_shear_modulus": 1.74, "young_moduli_along_x_y_z_GPa": [183, 175, 225], "linear_compressibilities_along_x_y_z_per_TPa": [2.58, 3.13, 2.24], "longitudinal_sound_speed_km_per_s": 7.23, "transverse_sound_speed_km_per_s": 4.13, "mean_sound_speed_km_per_s": 4.58, "debye_temperature_K": 588, "minimum_lattice_thermal_conductivity_W_per_m_K": 1.6}, "structure": {"cell": {"a": 4.923, "b": 22.766, "c": 8.483}, "sites": [["Ba", "4g", 0.0305, 0.1558, 0], ["Ba", "4g", 0.3936, 0.6386, 0], ["Al", "2a", 0, 0, 0], ["Al", "2c", 0, 0.5, 0], ["Al", "4e", 0, 0, 0.3327], ["Al", "8h", 0.011, 0.4274, 0.3194], ["Al", "8h", 0.1129, 0.2869, 0.2039], ["O", "4g", 0.0649, 0.2953, 0], ["O", "4g", 0.3274, 0.4579, 0], ["O", "4g", 0.3338, 0.0565, 0], ["O", "8h", 0.011, 0.3501, 0.3058], ["O", "8h", 0.0365, 0.7792, 0.2644], ["O", "8h", 0.1519, 0.9538, 0.1626], ["O", "8h", 0.1763, 0.5461, 0.1601]], "relaxed_in": "r²SCAN", "starting_structure": "a guess, made by putting other elements into another crystal's structure, and relaxing or resizing it with learned potentials"}, "ground_state": {"method": "r²SCAN", "program": "dft", "energy_above_hull_meV_per_atom": 0, "magnetic_order": "none"}, "run_times": {"this_property": ["r²SCAN relaxation in a fixed cell for the elastic constants, 7 runs (76 atoms, 20 k-points): from 26 s (3 steps) to 63 s (6 steps) on 16 vCPUs (AMD EPYC), summing to 5.7 min."]}}